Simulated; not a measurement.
{"series": "Paramagnetic defects on a site of O in monoclinic HfO₂, at the charge +3", "what_changes": "what is there (a small v is a vacancy)", "about": "These values are gathered from the members' own records, and the series may have further members that aren't given here. A pair of members is compared in the methods that have both. The methods disagree on it if two put it in opposite orders, each by more than any stated margin, and it's otherwise too close to tell if one is within that margin. Signs are counted likewise. A percentage is null where the mean size is within the margin. Agreement between methods doesn't show that they're right.", "quantities": [{"quantity": "the principal hyperfine coupling of ¹⁷⁷Hf, for the shell and along the axis where it's largest in HSE06, in MHz", "methods_and_checks": ["These are calculated by DFT in VASP, in HSE06, a dielectric-dependent PBE0, r²SCAN and PBEsol, all at HSE06's static structure, with no spin–orbit coupling. Even in the hybrids, a small isotropic part can be off by tens of per cent or more for that reason, as each record's tests on radicals show. Each cell has one k-point. For the same spin density a coupling goes as 1/S. Against measured couplings, HSE06's median error in size was 7% for nuclei other than transition-metal guests' own, which passed our check, and 39% for those, which missed it: d³ and d⁵ ions were too small, and the d⁷ and d⁸ ions of Co, Ni and Cu too large."], "members": [{"member": "C_O, S = 1/2", "note": "on site 2 of O's 2 kinds (3 Hf at a mean 2.08 Å in the crystal)", "HSE06": 74.5, "DD-PBE0": 74.8, "r²SCAN": 68.0, "PBEsol": 74.3}, {"member": "S_O, S = 1/2", "note": "on site 2 of O's 2 kinds (3 Hf at a mean 2.08 Å in the crystal); never the lowest charge", "HSE06": -10.9, "DD-PBE0": -10.6, "r²SCAN": -12.9, "PBEsol": -8.07}, {"member": "Se_O, S = 1/2", "note": "on site 2 of O's 2 kinds (3 Hf at a mean 2.08 Å in the crystal); never the lowest charge", "HSE06": -9.35, "DD-PBE0": -8.97, "r²SCAN": -10.8, "PBEsol": -6.56}], "agreement": {"margin": 1.0, "all methods": {"on_each_member's_sign": {"agree": 3, "disagree": 0}, "on_each_pair's_order": {"agree": 3, "disagree": 0}}, "DD-PBE0 against HSE06": {"on_each_member's_sign": {"agree": 3, "disagree": 0}, "on_each_pair's_order": {"agree": 3, "disagree": 0}, "mean_difference": 0.327, "mean_absolute_difference_as_percent_of_the_mean_size": 1.0, "mean_absolute_difference_in_changes_between_members_as_percent_of_their_mean_size": 0.1}, "r²SCAN against HSE06": {"on_each_member's_sign": {"agree": 3, "disagree": 0}, "on_each_pair's_order": {"agree": 3, "disagree": 0}, "mean_difference": -3.32, "mean_absolute_difference_as_percent_of_the_mean_size": 10.5, "mean_absolute_difference_in_changes_between_members_as_percent_of_their_mean_size": 5.9}, "PBEsol against HSE06": {"on_each_member's_sign": {"agree": 3, "disagree": 0}, "on_each_pair's_order": {"agree": 3, "disagree": 0}, "mean_difference": 1.81, "mean_absolute_difference_as_percent_of_the_mean_size": 6.1, "mean_absolute_difference_in_changes_between_members_as_percent_of_their_mean_size": 3.5}}}, {"quantity": "the principal hyperfine coupling of ¹⁷O, for the shell and along the axis where it's largest in HSE06, in MHz", "methods_and_checks": ["These are calculated by DFT in VASP, in HSE06, a dielectric-dependent PBE0, r²SCAN and PBEsol, all at HSE06's static structure, with no spin–orbit coupling. Even in the hybrids, a small isotropic part can be off by tens of per cent or more for that reason, as each record's tests on radicals show. Each cell has one k-point. For the same spin density a coupling goes as 1/S. Against measured couplings, HSE06's median error in size was 7% for nuclei other than transition-metal guests' own, which passed our check, and 39% for those, which missed it: d³ and d⁵ ions were too small, and the d⁷ and d⁸ ions of Co, Ni and Cu too large."], "members": [{"member": "C_O, S = 1/2", "note": "on site 2 of O's 2 kinds (3 Hf at a mean 2.08 Å in the crystal)", "HSE06": -50.0, "DD-PBE0": -49.1, "r²SCAN": -56.7, "PBEsol": -41.8}, {"member": "S_O, S = 1/2", "note": "on site 2 of O's 2 kinds (3 Hf at a mean 2.08 Å in the crystal); never the lowest charge", "HSE06": -87.5, "DD-PBE0": -85.5, "r²SCAN": -90.4, "PBEsol": -67.1}, {"member": "Se_O, S = 1/2", "note": "on site 2 of O's 2 kinds (3 Hf at a mean 2.08 Å in the crystal); never the lowest charge", "HSE06": -79.8, "DD-PBE0": -78.4, "r²SCAN": -86.7, "PBEsol": -66.1}], "agreement": {"margin": 1.0, "all methods": {"on_each_member's_sign": {"agree": 3, "disagree": 0}, "on_each_pair's_order": {"agree": 2, "disagree": 0, "too_close_to_tell": 1}}, "DD-PBE0 against HSE06": {"on_each_member's_sign": {"agree": 3, "disagree": 0}, "on_each_pair's_order": {"agree": 3, "disagree": 0}, "mean_difference": 1.43, "mean_absolute_difference_as_percent_of_the_mean_size": 2.0, "mean_absolute_difference_in_changes_between_members_as_percent_of_their_mean_size": 2.9}, "r²SCAN against HSE06": {"on_each_member's_sign": {"agree": 3, "disagree": 0}, "on_each_pair's_order": {"agree": 3, "disagree": 0}, "mean_difference": -5.5, "mean_absolute_difference_as_percent_of_the_mean_size": 7.6, "mean_absolute_difference_in_changes_between_members_as_percent_of_their_mean_size": 10.7}, "PBEsol against HSE06": {"on_each_member's_sign": {"agree": 3, "disagree": 0}, "on_each_pair's_order": {"agree": 2, "disagree": 0, "too_close_to_tell": 1}, "mean_difference": 14.1, "mean_absolute_difference_as_percent_of_the_mean_size": 19.5, "mean_absolute_difference_in_changes_between_members_as_percent_of_their_mean_size": 32.5}}}]}